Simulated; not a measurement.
{"formula": "Y20Sn12C", "space_group": "P2/m", "property": "electric field gradients and quadrupole couplings", "method": {"name": "r²SCAN", "program": "dft", "known_error": "In our tests on 74 crystals, 83 quadrupole couplings of various elements lay typically 10% from the measured ones, and within 25% four times in five, though small ones can be far off."}, "notes": ["The gradients are for atoms at rest. Vzz is the tensor's principal value of largest size. A site's number counts its element's sites in the structure's order.", "Spin–orbit coupling is left out, which can move the gradients at and beside Sn. In our tests it moved some heavy elements' by next to nothing, and Bi's in Bi₂Se₃ by over half."], "caution": "Some of these results are doubtful; see the notes after them.", "structure": {"cell": {"a": 6.612, "b": 15.491, "c": 8.947, "beta": 90.01}, "sites": [["Y", "2i", 0, 0.3349, 0], ["Y", "2j", 0.5, 0.331, 0], ["Y", "2k", 0, 0.1686, 0.5], ["Y", "2l", 0.5, 0.1642, 0.5], ["Y", "2m", 0.224, 0, 0.7731], ["Y", "2n", 0.2516, 0.5, 0.26], ["Y", "4o", 0.2241, 0.1133, 0.1139], ["Y", "4o", 0.251, 0.3802, 0.6191], ["Sn", "2m", 0.2443, 0, 0.3998], ["Sn", "2n", 0.2537, 0.5, 0.8945], ["Sn", "4o", 0.2476, 0.1993, 0.8009], ["Sn", "4o", 0.2519, 0.3023, 0.302], ["C", "1a", 0, 0, 0]], "relaxed_in": "r²SCAN", "starting_structure": "a guess, made by putting other elements into another crystal's structure, and relaxing or resizing it with learned potentials"}, "values": {"sites": {"Y1": {"Vzz_1e21_V_per_m2": 0.62, "asymmetry": 0.42}, "Y2": {"Vzz_1e21_V_per_m2": 1.26, "asymmetry": 0.42}, "Y3": {"Vzz_1e21_V_per_m2": 0.54, "asymmetry": 0.37}, "Y4": {"Vzz_1e21_V_per_m2": -1.74, "asymmetry": 0.93}, "Y5": {"Vzz_1e21_V_per_m2": 6.16, "asymmetry": 0.72}, "Y6": {"Vzz_1e21_V_per_m2": -4.44, "asymmetry": 0.55}, "Y7": {"Vzz_1e21_V_per_m2": 6.24, "asymmetry": 0.63}, "Y8": {"Vzz_1e21_V_per_m2": -4.11, "asymmetry": 0.66}, "Sn1": {"Vzz_1e21_V_per_m2": 12.6, "asymmetry": 0.1}, "Sn2": {"Vzz_1e21_V_per_m2": 11.5, "asymmetry": 0.02}, "Sn3": {"Vzz_1e21_V_per_m2": 12.1, "asymmetry": 0.07}, "Sn4": {"Vzz_1e21_V_per_m2": 11.7, "asymmetry": 0.18}, "C": {"Vzz_1e21_V_per_m2": 0.04}}}, "ground_state": {"method": "r²SCAN", "program": "dft", "energy_above_hull_meV_per_atom": 0, "magnetic_order": "none"}, "notes_on_the_results": {"notes": ["By Löwdin's projections, C's p orbital along the axis of Vzz holds 1.17 electrons, and the two across it 1.15 each on average. These counts move charge from anions to cations, so they compare only between sites with like neighbours, and to about 0.03 electron. In our tests an imbalance of under 0.2 electron followed the gradient poorly.", "At Y1, Y2, Y3, Y4, Y5, Y6, Y7, Y8, Sn1, Sn2, Sn3 and Sn4, a coarser mesh of k-points may change the gradient by up to a quarter, or by 0.04 × 10²¹ V/m² where it is small.", "At C the asymmetry comes out as 0.35, with Vzz at 48° to its shortest bond (to Y). Only Vzz is given as a value, and it shows only that the gradient is near zero, since in a metal so small a one may be mostly the k-mesh's noise.", "Where the asymmetry is near 1, Vzz's sign and axis say little."]}, "run_times": {"this_property": ["r²SCAN single point with electric field gradients, 2 runs (33 atoms): 22 s (60 k-points) and 77 s (120 k-points) on 16 vCPUs.", "r²SCAN single point (33 atoms, 96 k-points): 71 s on 16 vCPUs (Intel Xeon).", "Together these used 45 vCPU-minutes."]}}